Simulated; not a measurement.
{"material": "Pbcn BiVO₄(010) on F-43m GaP(110)", "family": "junctions of semiconductors and insulators", "design": {"substrate": "GaP", "film": "BiVO4 Pbcn", "fit": 1}, "method": "One abrupt interface between two stoichiometric slabs in vacuum, at 0 K, with the film strained to the substrate. Indices are on the axes of each space group's standard setting. Each crystal was relaxed beforehand in r²SCAN+rVV10 in VASP. The learned potential PET-MAD ranked its faces and endings, and with D3 chose the arrangement, and but for magnetic metals and some other magnets set the film's thinning and inner displacements and each slab's far face, which DFT holds as they are. r²SCAN+rVV10 in our DFT code (PAW, 480 eV, dipole correction) relaxed up to 6 Å on each side of the interface, and the same atoms of each slab alone, for up to three pairs of endings. The values are those of the pair with the highest work of separation less the cost of its two cuts, which is the potential's less what the bare slabs gain in DFT. Band edges are those of the unstrained bulk crystals in HSE06, plus any spin–orbit shift from r²SCAN in VASP, lined up by the atoms' potentials in each slab's middle, and followed to the interface along any field there.", "check_against_measurements": {"summary": "The valence offsets were compared with published measurements on 103 pairs, whatever face was measured, and the conduction offsets on 40, many of them derived from measured gaps. They were 0.91 and 0.93 eV off (root mean square). Half of the valence offsets were within 0.38 eV, but 19 missed by over 1 eV, and the worst by 3.9 eV. Sorted afterwards, those with a face that is said to be made neutral by a partly filled plane, or with a warning of a field, did no better than predicting no change, and those with a gap of over 6 eV were about 1.2 eV off. The work and the dipole are unchecked. About a fifth of the library was added after this comparison: most of its magnets, ordered alloys and semimetals, every crystal of over 24 atoms, and those with Pr, Nd or a noble gas.", "properties": {"valence offset": {"bar": "missed, with a mean error in a change of 0.92 eV, against a bar of 0.35 and 1.76 for predicting no change", "least_change_taken_as_resolved": "0.95 eV"}, "conduction offset": {"bar": "missed, with a mean error in a change of 0.70 eV, against a bar of 0.35 and 1.42 for predicting no change", "least_change_taken_as_resolved": "0.95 eV"}}}, "warnings": ["Nothing tests how far the two crystals would react in time, or whether this interface could be grown. Other faces, endings or oxygen contents can give very different values."], "caution": "Some of these results are doubtful; see the notes after them.", "substrate": {"formula": "GaP", "space_group": "F-43m", "lattice_lengths_A": [5.434, 5.434, 5.434], "face": "(110)", "cells_in_the_ending": 1, "outer_planes_before_relaxing": "GaP, GaP at 1.9 Å", "on_the_relaxed_bare_face": "each element's outermost atom lies at a depth of 0.0 Å for P and 0.6 Å for Ga", "hse06_gap_eV": 2.21, "r2scan_rvv10_gap_without_spin_orbit_coupling_eV": 1.79, "spin_orbit_coupling_included": true, "bare_ionisation_energy_eV": 5.75, "bare_electron_affinity_eV": 3.53}, "film": {"formula": "BiVO4", "space_group": "Pbcn", "lattice_lengths_A": [5.014, 11.925, 5.257], "face": "(010)", "cells_in_the_ending": 1, "outer_planes_before_relaxing": "O₂, BiV at 1.0 Å, O₂ at 1.9 Å, O₂ at 2.7 Å", "on_the_relaxed_bare_face": "each element's outermost atom lies at a depth of 0.0 Å for O, 1.0 Å for V and 1.1 Å for Bi", "note": "The lattice lengths are the unstrained crystal's, and the bare levels the strained film's.", "hse06_gap_eV": 3.55, "r2scan_rvv10_gap_without_spin_orbit_coupling_eV": 2.7, "spin_orbit_coupling_included": true, "bare_ionisation_energy_eV": 8.17, "bare_electron_affinity_eV": 4.62}, "fit": "3 cells of BiVO₄(010) on 4 of GaP(110), with [001] along [001], in 83.5 Å² and 224 atoms; the film is strained by +3.4% and +2.2% in the plane and −1.7% along its normal", "values": {"valence_offset_eV": -2.65, "conduction_offset_eV": -1.32, "work_of_separation_J_per_m2": 0.56, "shortest_distance_across_A": 1.92, "interface_dipole_eV": -0.23, "alignment": "staggered (type II), with the lower conduction edge in BiVO₄ and the higher valence edge in GaP"}, "standard_errors": {}, "definitions": {"valence_offset_eV": "The film's valence edge less the substrate's.", "conduction_offset_eV": "The film's conduction edge less the substrate's.", "work_of_separation_J_per_m2": "The energy to part the interface into two relaxed slabs, with the film still strained.", "shortest_distance_across_A": "The shortest distance between an atom of the substrate and one of the film.", "interface_dipole_eV": "How far joining raises the film's levels against the substrate's, from where a common vacuum level puts them."}, "search": ["the learned potential PET-MAD, with D3's dispersion, relaxed 32 placings, and has a work of separation of 0.62 J/m² for this one", "GaP ends, before relaxing and in one cell of its face, in GaP, GaP at 1.9 Å", "BiVO₄ ends, before relaxing and in one cell of its face, in O₂, BiV at 1.0 Å, O₂ at 1.9 Å, O₂ at 2.7 Å"], "other_endings": [], "bonding": "shortest distance across 1.92 Å (O–Ga, the film's atom first); contacts within 1.17 times their covalent radii and 0.7 Å of both atoms' shortest: O–Ga 3.6 per nm² at 1.92–1.98 Å, Bi–P 2.4 per nm² at 2.87–2.98 Å", "structure": {"cell_A": [[0.0, 5.434, 0.0], [-15.371, 0.0, 0.0], [0.0, 0.0, 56.0]], "symbols": "Ga P Ga P Ga P Ga P Ga P Ga P Ga P Ga P Ga P Ga P Ga P Ga P Ga P Ga P Ga P Ga P Ga P Ga P Ga P Ga P Ga P Ga P Ga P Ga P Ga P Ga P Ga P Ga P Ga P Ga P Ga P Ga P Ga P Ga P Ga P Ga P Ga P Ga P Ga P Ga P O O Bi V O O O O V Bi O O O O Bi V O O O O V Bi O O O O Bi V O O O O V Bi O O O O Bi V O O O O V Bi O O O O Bi V O O O O V Bi O O O O Bi V O O O O V Bi O O O O Bi V O O O O V Bi O O O O Bi V O O O O V Bi O O O O Bi V O O O O V Bi O O O O Bi V O O O O V Bi O O O O Bi V O O O O V Bi O O O O Bi V O O O O V Bi O O", "substrate_atoms": 80, "positions_from_the_learned_potential_A": [[-9.61, 2.34, 7.79], [-11.53, 1.2, 7.19], [-11.53, 0.0, 9.24], [-9.61, 4.08, 9.33], [-9.61, 2.7, 11.26], [-11.53, 1.34, 11.22], [-11.53, 0.0, 13.16], [-9.61, 4.08, 13.16], [-9.61, 2.72, 15.08], [-11.53, 1.36, 15.08], [-11.53, 0.0, 17.0], [-9.61, 4.08, 17.0], [-9.61, 2.72, 18.92], [-11.53, 1.36, 18.92], [-11.54, 0.02, 20.9], [-9.62, 4.05, 20.86], [-9.58, 2.68, 22.82], [-11.55, 1.41, 22.84], [-11.51, 5.29, 24.64], [-9.58, 4.0, 24.73], [-5.77, 2.34, 7.79], [-7.69, 1.2, 7.19], [-7.69, 0.0, 9.24], [-5.77, 4.08, 9.33], [-5.76, 2.7, 11.26], [-7.69, 1.34, 11.22], [-7.69, 0.0, 13.16], [-5.76, 4.08, 13.16], [-5.76, 2.72, 15.08], [-7.69, 1.36, 15.08], [-7.69, 0.0, 17.0], [-5.76, 4.08, 17.0], [-5.76, 2.72, 18.92], [-7.69, 1.36, 18.92], [-7.7, 5.41, 20.84], [-5.77, 4.05, 20.82], [-5.75, 2.62, 22.71], [-7.67, 1.29, 22.77], [-7.53, 5.15, 24.54], [-5.66, 3.79, 24.69], [-1.93, 2.34, 7.79], [-3.85, 1.2, 7.19], [-3.84, 0.0, 9.24], [-1.92, 4.08, 9.33], [-1.92, 2.7, 11.26], [-3.84, 1.34, 11.22], [-3.84, 0.0, 13.16], [-1.92, 4.08, 13.16], [-1.92, 2.72, 15.08], [-3.84, 1.36, 15.08], [-3.84, 0.0, 17.0], [-1.92, 4.08, 17.0], [-1.92, 2.72, 18.92], [-3.84, 1.36, 18.92], [-3.84, 5.38, 20.77], [-1.91, 4.08, 20.81], [-1.93, 2.75, 22.75], [-3.81, 1.34, 22.64], [-3.83, 5.04, 24.15], [-1.94, 3.93, 24.75], [-13.46, 2.34, 7.79], [-0.01, 1.2, 7.19], [-0.0, 0.0, 9.24], [-13.45, 4.08, 9.33], [-13.45, 2.7, 11.26], [-0.0, 1.34, 11.22], [0.0, 0.0, 13.16], [-13.45, 4.08, 13.16], [-13.45, 2.72, 15.08], [0.0, 1.36, 15.08], [0.0, 0.0, 17.0], [-13.45, 4.08, 17.0], [-13.45, 2.72, 18.92], [0.0, 1.36, 18.92], [-15.35, 0.01, 20.86], [-13.44, 4.07, 20.87], [-13.47, 2.79, 22.89], [-0.02, 1.43, 22.74], [-0.18, 5.41, 24.55], [-13.57, 4.2, 24.75], [-0.03, 2.89, 48.81], [-13.86, 5.11, 48.79], [-12.08, 1.26, 47.79], [-14.63, 3.99, 47.86], [-0.57, 4.91, 46.95], [-13.33, 3.06, 46.96], [-13.3, 0.39, 46.12], [-0.6, 2.14, 46.12], [-14.64, 1.26, 45.29], [-12.07, 3.98, 45.24], [-13.94, 2.37, 44.27], [-15.34, 0.16, 44.26], [-12.77, 5.1, 42.98], [-1.13, 2.86, 42.98], [-14.63, 1.26, 42.03], [-12.08, 3.98, 41.94], [-13.37, 3.09, 41.08], [-0.54, 4.87, 41.08], [-0.53, 2.15, 40.3], [-13.37, 0.37, 40.3], [-12.07, 1.26, 39.44], [-14.64, 3.99, 39.35], [-1.13, 0.14, 38.41], [-12.76, 2.38, 38.4], [-15.33, 2.86, 37.12], [-13.94, 5.1, 37.12], [-12.08, 1.26, 36.17], [-14.64, 3.98, 36.07], [-0.56, 4.87, 35.21], [-13.34, 3.09, 35.22], [-13.34, 0.38, 34.44], [-0.56, 2.15, 34.44], [-14.64, 1.26, 33.58], [-12.07, 3.97, 33.48], [-13.94, 2.38, 32.54], [-15.33, 0.14, 32.53], [-12.91, 5.09, 31.23], [-1.19, 2.85, 31.21], [-14.72, 1.16, 30.38], [-12.11, 4.04, 30.19], [-13.32, 3.04, 29.34], [-0.27, 4.74, 29.52], [-0.75, 2.11, 28.6], [-13.37, 0.28, 28.45], [-12.06, 1.28, 27.71], [-14.52, 3.91, 27.67], [-0.48, 0.6, 26.36], [-12.86, 2.39, 26.82], [-5.15, 2.89, 48.81], [-3.61, 5.11, 48.79], [-1.84, 1.26, 47.79], [-4.39, 3.99, 47.86], [-5.69, 4.91, 46.95], [-3.08, 3.06, 46.96], [-3.05, 0.39, 46.12], [-5.73, 2.14, 46.12], [-4.39, 1.26, 45.29], [-1.82, 3.98, 45.24], [-3.69, 2.37, 44.27], [-5.1, 0.16, 44.26], [-2.53, 5.1, 42.98], [-6.26, 2.86, 42.98], [-4.39, 1.26, 42.03], [-1.83, 3.98, 41.94], [-3.12, 3.09, 41.08], [-5.66, 4.87, 41.08], [-5.66, 2.15, 40.3], [-3.12, 0.37, 40.3], [-1.83, 1.26, 39.44], [-4.39, 3.99, 39.35], [-6.26, 0.14, 38.41], [-2.52, 2.38, 38.4], [-5.08, 2.86, 37.12], [-3.69, 5.1, 37.12], [-1.83, 1.26, 36.17], [-4.39, 3.98, 36.07], [-5.68, 4.87, 35.21], [-3.1, 3.09, 35.22], [-3.1, 0.38, 34.44], [-5.69, 2.15, 34.44], [-4.39, 1.26, 33.58], [-1.83, 3.97, 33.48], [-3.7, 2.38, 32.54], [-5.08, 0.14, 32.53], [-2.48, 5.11, 31.1], [-6.13, 2.83, 31.14], [-4.57, 1.41, 30.43], [-1.81, 3.96, 30.12], [-3.33, 3.0, 29.5], [-5.78, 4.7, 29.12], [-5.57, 1.91, 28.34], [-2.46, 5.1, 28.26], [-1.67, 1.06, 27.54], [-4.26, 3.65, 27.61], [-6.96, 0.45, 26.21], [-2.93, 1.93, 26.86], [-10.28, 2.89, 48.81], [-8.74, 5.11, 48.79], [-6.96, 1.26, 47.79], [-9.51, 3.99, 47.86], [-10.82, 4.91, 46.95], [-8.2, 3.06, 46.96], [-8.17, 0.39, 46.12], [-10.85, 2.14, 46.12], [-9.52, 1.26, 45.29], [-6.95, 3.98, 45.24], [-8.81, 2.37, 44.27], [-10.22, 0.16, 44.26], [-7.65, 5.1, 42.98], [-11.38, 2.86, 42.98], [-9.51, 1.26, 42.03], [-6.95, 3.98, 41.94], [-8.24, 3.09, 41.08], [-10.78, 4.87, 41.08], [-10.78, 2.15, 40.3], [-8.25, 0.37, 40.3], [-6.95, 1.26, 39.44], [-9.52, 3.99, 39.35], [-11.38, 0.14, 38.41], [-7.64, 2.38, 38.4], [-10.21, 2.86, 37.12], [-8.82, 5.1, 37.12], [-6.96, 1.26, 36.17], [-9.51, 3.98, 36.07], [-10.81, 4.87, 35.21], [-8.22, 3.09, 35.22], [-8.22, 0.38, 34.44], [-10.81, 2.15, 34.44], [-9.51, 1.26, 33.58], [-6.95, 3.97, 33.48], [-8.82, 2.38, 32.54], [-10.21, 0.14, 32.53], [-7.5, 5.2, 31.23], [-11.29, 2.96, 31.2], [-9.57, 1.39, 30.35], [-6.95, 4.03, 30.18], [-8.39, 3.23, 29.54], [-10.9, 5.02, 29.35], [-10.74, 2.22, 28.51], [-8.31, 0.54, 28.54], [-7.13, 1.41, 27.57], [-9.55, 4.04, 27.67], [-11.28, 0.31, 26.53], [-7.77, 2.82, 26.99]], "relaxed_positions_A": [[-9.61, 2.34, 7.79], [-11.53, 1.2, 7.19], [-11.53, 0.0, 9.24], [-9.61, 4.08, 9.33], [-9.61, 2.7, 11.26], [-11.53, 1.34, 11.22], [-11.53, 0.0, 13.16], [-9.61, 4.08, 13.16], [-9.61, 2.72, 15.08], [-11.53, 1.36, 15.08], [-11.53, 0.0, 17.0], [-9.61, 4.08, 17.0], [-9.61, 2.72, 18.92], [-11.53, 1.36, 18.92], [-11.54, 0.03, 20.89], [-9.62, 4.06, 20.87], [-9.58, 2.68, 22.8], [-11.56, 1.42, 22.85], [-11.51, 5.31, 24.62], [-9.59, 3.99, 24.74], [-5.77, 2.34, 7.79], [-7.69, 1.2, 7.19], [-7.69, 0.0, 9.24], [-5.77, 4.08, 9.33], [-5.76, 2.7, 11.26], [-7.69, 1.34, 11.22], [-7.69, 0.0, 13.16], [-5.76, 4.08, 13.16], [-5.76, 2.72, 15.08], [-7.69, 1.36, 15.08], [-7.69, 0.0, 17.0], [-5.76, 4.08, 17.0], [-5.76, 2.72, 18.92], [-7.69, 1.36, 18.92], [-7.7, 5.41, 20.83], [-5.77, 4.05, 20.83], [-5.76, 2.63, 22.71], [-7.67, 1.29, 22.78], [-7.52, 5.15, 24.53], [-5.65, 3.78, 24.71], [-1.93, 2.34, 7.79], [-3.85, 1.2, 7.19], [-3.84, 0.0, 9.24], [-1.92, 4.08, 9.33], [-1.92, 2.7, 11.26], [-3.84, 1.34, 11.22], [-3.84, 0.0, 13.16], [-1.92, 4.08, 13.16], [-1.92, 2.72, 15.08], [-3.84, 1.36, 15.08], [-3.84, 0.0, 17.0], [-1.92, 4.08, 17.0], [-1.92, 2.72, 18.92], [-3.84, 1.36, 18.92], [-3.84, 5.39, 20.77], [-1.91, 4.09, 20.82], [-1.95, 2.77, 22.76], [-3.82, 1.34, 22.65], [-3.83, 5.06, 24.16], [-1.95, 3.94, 24.78], [-13.46, 2.34, 7.79], [-0.01, 1.2, 7.19], [-0.0, 0.0, 9.24], [-13.45, 4.08, 9.33], [-13.45, 2.7, 11.26], [-0.0, 1.34, 11.22], [0.0, 0.0, 13.16], [-13.45, 4.08, 13.16], [-13.45, 2.72, 15.08], [0.0, 1.36, 15.08], [0.0, 0.0, 17.0], [-13.45, 4.08, 17.0], [-13.45, 2.72, 18.92], [0.0, 1.36, 18.92], [-15.36, 0.02, 20.86], [-13.45, 4.08, 20.88], [-13.48, 2.81, 22.9], [-0.03, 1.45, 22.76], [-0.19, 5.42, 24.54], [-13.57, 4.24, 24.77], [-0.01, 2.87, 48.78], [-13.84, 5.09, 48.76], [-12.06, 1.24, 47.76], [-14.61, 3.97, 47.83], [-0.55, 4.89, 46.92], [-13.31, 3.04, 46.93], [-13.27, 0.37, 46.09], [-0.58, 2.12, 46.09], [-14.62, 1.25, 45.26], [-12.05, 3.96, 45.21], [-13.91, 2.36, 44.24], [-15.32, 0.14, 44.23], [-12.75, 5.09, 42.95], [-1.11, 2.85, 42.95], [-14.61, 1.25, 42.0], [-12.05, 3.97, 41.91], [-13.34, 3.08, 41.05], [-0.51, 4.86, 41.05], [-0.51, 2.14, 40.27], [-13.35, 0.36, 40.27], [-12.05, 1.25, 39.42], [-14.62, 3.97, 39.32], [-1.11, 0.12, 38.38], [-12.74, 2.37, 38.37], [-15.31, 2.85, 37.09], [-13.92, 5.09, 37.09], [-12.06, 1.25, 36.14], [-14.61, 3.97, 36.04], [-0.54, 4.85, 35.18], [-13.32, 3.08, 35.19], [-13.32, 0.36, 34.41], [-0.54, 2.14, 34.41], [-14.62, 1.25, 33.55], [-12.05, 3.96, 33.45], [-13.92, 2.37, 32.51], [-15.31, 0.13, 32.51], [-12.91, 5.07, 31.23], [-1.19, 2.84, 31.25], [-14.72, 1.13, 30.31], [-12.1, 4.03, 30.18], [-13.28, 3.05, 29.29], [-0.27, 4.71, 29.54], [-0.78, 2.06, 28.66], [-13.41, 0.3, 28.41], [-12.06, 1.28, 27.7], [-14.49, 3.93, 27.59], [-0.48, 0.59, 26.4], [-12.84, 2.38, 26.79], [-5.13, 2.87, 48.78], [-3.59, 5.09, 48.76], [-1.81, 1.24, 47.76], [-4.36, 3.97, 47.83], [-5.67, 4.89, 46.92], [-3.06, 3.04, 46.93], [-3.03, 0.37, 46.09], [-5.7, 2.12, 46.09], [-4.37, 1.25, 45.26], [-1.8, 3.96, 45.21], [-3.67, 2.36, 44.24], [-5.07, 0.14, 44.23], [-2.5, 5.09, 42.95], [-6.23, 2.85, 42.95], [-4.36, 1.25, 42.0], [-1.81, 3.97, 41.91], [-3.1, 3.08, 41.05], [-5.64, 4.86, 41.05], [-5.64, 2.14, 40.27], [-3.1, 0.36, 40.27], [-1.8, 1.25, 39.42], [-4.37, 3.97, 39.32], [-6.23, 0.12, 38.38], [-2.49, 2.37, 38.37], [-5.06, 2.85, 37.09], [-3.67, 5.09, 37.09], [-1.81, 1.25, 36.14], [-4.37, 3.97, 36.04], [-5.66, 4.85, 35.18], [-3.07, 3.08, 35.19], [-3.07, 0.36, 34.41], [-5.66, 2.14, 34.41], [-4.37, 1.25, 33.55], [-1.8, 3.96, 33.45], [-3.67, 2.37, 32.51], [-5.06, 0.13, 32.51], [-2.46, 5.09, 31.15], [-6.12, 2.81, 31.13], [-4.55, 1.42, 30.37], [-1.81, 3.95, 30.14], [-3.33, 3.01, 29.51], [-5.78, 4.69, 29.1], [-5.55, 1.91, 28.33], [-2.47, 5.11, 28.29], [-1.68, 1.05, 27.55], [-4.23, 3.65, 27.57], [-6.96, 0.46, 26.22], [-2.94, 1.91, 26.87], [-10.25, 2.87, 48.78], [-8.71, 5.09, 48.76], [-6.94, 1.24, 47.76], [-9.49, 3.97, 47.83], [-10.79, 4.89, 46.92], [-8.18, 3.04, 46.93], [-8.15, 0.37, 46.09], [-10.83, 2.12, 46.09], [-9.49, 1.25, 45.26], [-6.93, 3.96, 45.21], [-8.79, 2.36, 44.24], [-10.2, 0.14, 44.23], [-7.63, 5.09, 42.95], [-11.36, 2.85, 42.95], [-9.49, 1.25, 42.0], [-6.93, 3.97, 41.91], [-8.22, 3.08, 41.05], [-10.76, 4.86, 41.05], [-10.76, 2.14, 40.27], [-8.23, 0.36, 40.27], [-6.93, 1.25, 39.42], [-9.5, 3.97, 39.32], [-11.36, 0.12, 38.38], [-7.62, 2.37, 38.37], [-10.19, 2.85, 37.09], [-8.79, 5.09, 37.09], [-6.93, 1.25, 36.14], [-9.49, 3.97, 36.04], [-10.78, 4.85, 35.18], [-8.2, 3.08, 35.19], [-8.2, 0.36, 34.41], [-10.79, 2.14, 34.41], [-9.49, 1.25, 33.55], [-6.93, 3.96, 33.45], [-8.8, 2.37, 32.51], [-10.18, 0.13, 32.51], [-7.48, 5.17, 31.26], [-11.26, 2.96, 31.2], [-9.56, 1.41, 30.29], [-6.94, 4.02, 30.18], [-8.37, 3.23, 29.53], [-10.94, 5.04, 29.32], [-10.72, 2.23, 28.48], [-8.29, 0.58, 28.54], [-7.11, 1.43, 27.57], [-9.54, 4.04, 27.6], [-11.28, 0.32, 26.53], [-7.75, 2.85, 26.98]], "largest_force_eV_per_A": 0.04}, "notes_on_the_results": {"known_limit": "Our DFT code often warns that a k-mesh, which is shifted off Γ, lacks the crystal's symmetry. For 107 bulk crystals with that warning, the HSE06 gaps were within 0.1 eV of VASP's. Its effect on the slabs is untested. Pbcn BiVO₄'s gap here, which adds spin–orbit shifts from r²SCAN in VASP to HSE06's edges at a set of k-points, is probably wider than HSE06's own. "}, "run_times": ["structure search with the learned potential PET-MAD and D3 (224 atoms): 836 s on 16 vCPUs (AMD EPYC).", "r²SCAN+rVV10 potentials and edges of a bulk crystal in our DFT code, 2 runs (2 to 24 atoms): 3 to 9 s each on 16 vCPUs (AMD EPYC).", "HSE06 band edges of a bulk crystal in our DFT code (2 atoms): 8 s on 16 vCPUs (Intel Xeon).", "HSE06 band edges of a bulk crystal in our DFT code (24 atoms): 12 s on 60 vCPUs (AMD EPYC).", "r²SCAN+rVV10 relaxation of a slab in our DFT code, 3 runs (80 to 224 atoms): 133 to 855 s each on 16 vCPUs (Intel Xeon).", "r²SCAN+rVV10 single point of a slab in our DFT code, 3 runs (80 to 224 atoms): 32 to 602 s each on 16 vCPUs (AMD EPYC, Intel Xeon)."]}